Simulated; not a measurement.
{"series": "Selective deposition: MoOCl₄ [tetrachlorooxomolybdenum] on a layer of BuSH [butanethiol] on each surface", "what_changes": "the surface", "about": "These values are gathered from the members' own records, and the series may have further members that aren't given here. A pair of members is compared in the methods that have both. The methods disagree on it if two put it in opposite orders, each by more than any stated margin, and it's otherwise too close to tell if one is within that margin. Signs are counted likewise. A percentage is null where the mean size is within the margin. Agreement between methods doesn't show that they're right.", "quantities": [{"quantity": "the whole precursor's adsorption energy on the full layer, in eV", "methods_and_checks": ["Plane-wave PAW DFT on slabs in the DFT code. Learned potentials proposed the structures, r²SCAN+rVV10 converged them, and any other method is a single point on those. Energies have no zero-point terms. Each member has the fastest of its searched reactions, by transition-state theory at 250 °C and 10 Pa, so the sort can change along the series. A product can fall back until its by-product leaves, or until a further step uses it up, which is assumed to take a second. An H atom that splits off an arriving molecule on a metal is assumed not to return. The layer is one packing in a small periodic cell, on an ideal slab, and a missing molecule repeats in every cell. A real layer has a range of gaps, and boundaries and dirt, and can spread aside to make room. A co-reactant can also change it, as by hydrolysing a silane's remaining ligands. So these numbers don't say whether a real film grows. No barrier in a layer has been checked against a measurement. Forty cases on layers were searched again, from another seed and with twice the effort. In r²SCAN+rVV10, 76 bound states moved by 0.06 eV on average (5% of the binding), and three were lower by 0.2 to 0.9 eV. 126 reactions' tops moved by 0.15 eV (13% of their mean distance from the gas's level): 12 were lower by 0.2 to 1.3 eV, and 14 higher by 0.2 to 1.0. So the fastest rate at 250 °C moved over a hundredfold on 17 of 75 faces. Both searches share their potentials and their rules for sites, and can miss the same path. These are calculated steps on ideal slabs, and no forecast of whether or where a film grows, even where the methods agree. A rule that we built on such steps called 22 of 50 published cases of selective deposition rightly (44%), where always saying “no selectivity” gets 25."], "members": [{"member": "bare Mo(110)", "note": "It binds more strongly beyond a barrier to its entry. It's held by a transfer of charge, with no bond, and so this depends on its coverage.", "r²SCAN+rVV10": -2.08, "rev-vdW-DF2": -1.63, "optB88-vdW": -1.83}, {"member": "bare TiN(100)", "note": "It's held by a transfer of charge, with no bond, and so this depends on its coverage.", "r²SCAN+rVV10": -1.19, "rev-vdW-DF2": -0.97, "optB88-vdW": -1.19}]}, {"quantity": "the energy of the fastest reaction's top on the full layer, from the reactants, in eV"}, {"quantity": "the whole precursor's adsorption energy on the layer with one molecule missing, in eV", "methods_and_checks": ["Plane-wave PAW DFT on slabs in the DFT code. Learned potentials proposed the structures, r²SCAN+rVV10 converged them, and any other method is a single point on those. Energies have no zero-point terms. Each member has the fastest of its searched reactions, by transition-state theory at 250 °C and 10 Pa, so the sort can change along the series. A product can fall back until its by-product leaves, or until a further step uses it up, which is assumed to take a second. An H atom that splits off an arriving molecule on a metal is assumed not to return. The layer is one packing in a small periodic cell, on an ideal slab, and a missing molecule repeats in every cell. A real layer has a range of gaps, and boundaries and dirt, and can spread aside to make room. A co-reactant can also change it, as by hydrolysing a silane's remaining ligands. So these numbers don't say whether a real film grows. No barrier in a layer has been checked against a measurement. Forty cases on layers were searched again, from another seed and with twice the effort. In r²SCAN+rVV10, 76 bound states moved by 0.06 eV on average (5% of the binding), and three were lower by 0.2 to 0.9 eV. 126 reactions' tops moved by 0.15 eV (13% of their mean distance from the gas's level): 12 were lower by 0.2 to 1.3 eV, and 14 higher by 0.2 to 1.0. So the fastest rate at 250 °C moved over a hundredfold on 17 of 75 faces. Both searches share their potentials and their rules for sites, and can miss the same path. These are calculated steps on ideal slabs, and no forecast of whether or where a film grows, even where the methods agree. A rule that we built on such steps called 22 of 50 published cases of selective deposition rightly (44%), where always saying “no selectivity” gets 25."], "members": [{"member": "bare Mo(110)", "r²SCAN+rVV10": -5.02, "rev-vdW-DF2": -4.45, "optB88-vdW": -4.39}, {"member": "bare TiN(100)", "note": "It binds more strongly beyond a barrier to its entry. It's held by a transfer of charge, with no bond, and so this depends on its coverage.", "r²SCAN+rVV10": -1.35, "rev-vdW-DF2": -1.08, "optB88-vdW": -1.34}]}, {"quantity": "the energy of the fastest reaction's top on the layer with one molecule missing, from the reactants, in eV"}]}